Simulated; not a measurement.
{"reaction": "Rh(acac)(CO) + CH4 → RhH(acac)(CH3)(CO)", "what": "Oxidative addition in the gas: the metal inserts into the C–H bond of CH4.", "abbreviations": {"acac": "acetylacetonate, C5H7O2"}, "about": "One reaction of two uncharged molecules in the gas. The first is a precursor for atomic layer or chemical vapour deposition, a fragment of one or the product of its earlier exchanges, and the other a co-reactant, etchant, by-product or radical that it may meet. Such reactions run where doses overlap, and are only analogues of those on a surface. The reaction was listed by rule, so the same pair may react faster in another way, and its molecules may never have been made. Each is taken as a monomer, though some, such as BH3 and many of Al's, dimerise. Formulas show which atoms are joined, and no multiple bonds.", "method": {"program": "PySCF 2.15.1, in Gaussian basis sets with density fitting. Elements beyond Kr have scalar-relativistic core potentials, and lighter ones no relativity.", "search": "The learned potential OrbMol-v2 searched each molecule's shapes, conformers and spins. It sought the path from random guesses with the bonds half made, and by drawing the free molecules together, and followed each saddle down on both sides. Isomers of one complex are taken to interconvert freely.", "structures": "The lowest few forms of each molecule and the lowest path's saddles were relaxed in ωB97X-D3(BJ), in def2-TZVP with def2-SVP on C and H. So were that path's intermediates, and the reactants' complex and the deepest one where the potential binds them by over 34 kJ/mol, in one whole spin. That functional also gave the harmonic vibrations (by finite differences), the dipoles, the Mayer bond orders and the Hirshfeld charges, whose free atoms are spherical, spin-restricted Hartree–Fock ones.", "energies": "Single points on those structures in def2-TZVPD, with no counterpoise correction. ωB97M-V is the main method, and each molecule has the spin that is lowest in it. Open shells are unrestricted, and so is a singlet saddle, pair's complex or molecule with a partly filled d shell, where ωB97X-D3(BJ) finds that lower. Those states were tested for stability only in that functional, from which the others start. The d⁰ molecules of Cr, Ru and Os were tested too, unless a doubt says otherwise, but are taken as open shells only where all four functionals prefer that by 8 kJ/mol or more, since exact exchange favours it. Other singlet molecules are restricted and untested. r²SCAN has no exact exchange, and usually puts barriers too low. Spin–orbit coupling is left out, but for the levels of free O, OH and halogen atoms, which are from separate first-order PBE0 runs in our DFT code.", "thermal_terms": "Ideal gases at 1 bar, of rigid rotors with unscaled harmonic vibrations, each in one conformer. The entropy of modes under about 100 cm⁻¹ is damped by Grimme's formula. All the methods share these terms.", "rates": "Transition-state theory from the free reactants over each saddle, with Eckart's tunnelling. That is in series with their meeting, as hard spheres 5 Å across, and with the products' parting, by detailed balance with such a meeting (or for a single product, with its falling apart at kT/h). They're forward rates, in the limit of high pressure, with any complex in a steady state. An error of 10 kJ/mol changes one eightfold at 300 °C. The shared entropies' error can be tenfold too, and isn't in the spread."}, "known_errors": ["Against measurements on small molecules, ωB97M-V missed three of our five marks. Its reaction enthalpies are off by 7 kJ/mol on average (8%) in 27 cases with no transition metal, which passed, and by 20 (24%) in 14 with one, which missed. Its 16 rates of abstraction are off threefold on average, which passed. Its 12 other rates are off twentyfold, and their changes between like cases by 106%, which missed. The worst are its only two of transition metals: Ti(NMe2)4 with NH3 is ten million times too slow, for no known reason, and Fe(CO)4 with H2, which changes spin, 20,000 times too fast. Its 20 activation energies are off by 7 kJ/mol (42%), which missed. In that order CCSD(T), which lacks that Ti case, is off by 6%, 16%, elevenfold, eightfold and 21%. Four more cases have no calculated rate. Nearly all the rates are of silanes and germanes, and none is of Mo, W, Ru, Rh or Ir, nor of an exchange between centres, a silylation, an addition to an oxo or a transfer of O.", "In 47 random cases with a rate, most of them small, a separate search from other random starts gave one over ten times higher in 1 (2%), by 300,000 times, and over ten times lower in 2.", "DFT refines only the potential's lowest saddle for a stage, unless that fails. "], "molecules": {"Rh(acac)(CO)": {"spin": "singlet", "other_spins_over_it_kJ_mol": {"triplet": {"ωB97M-V": 34.5, "PW6B95-D3(BJ)": 41.9, "PBE0-D3(BJ)": 36.0, "r²SCAN-D4": 41.9}}, "charges_e": ["Rh +0.26"], "dipole_D": 2.96, "symmetry_number": 1}, "CH4": {"spin": "singlet", "reacting_bonds": ["C–H 1.10 Å, order 1.00"], "dipole_D": 0.0, "symmetry_number": 12}, "RhH(acac)(CH3)(CO)": {"spin": "singlet", "reacting_bonds": ["Rh–C 2.04 Å, order 1.02", "Rh–H 1.50 Å, order 0.96"], "charges_e": ["Rh +0.42"], "dipole_D": 2.26, "symmetry_number": 1}}, "the_parted_bond_in_the_product": "C–H 2.38 Å, order 0.05", "reaction_enthalpy_at_298_K_kJ_mol": {"ωB97M-V": -25.5, "PW6B95-D3(BJ)": -17.1, "PBE0-D3(BJ)": -32.5, "r²SCAN-D4": -53.4, "range": "36.3 kJ/mol, 113% of their mean size", "signs": "agree"}, "of_which_zero_point_kJ_mol": 0.9, "reaction_entropy_at_298_K_J_mol_K": -134.3, "ωB97M-V_reaction_free_energy_at_1_bar_kJ_mol": {"100 °C": 24.9, "200 °C": 38.5, "300 °C": 51.9, "400 °C": 65.0}, "paths": [{"whole_spin": "singlet", "tries": 202, "path": "The lowest found. A lower one may exist.", "stages": [{"no_barrier": "On the potential the free reactants can fall together into an intermediate with both the old and the new bonds with no barrier. ωB97X-D3(BJ) single points at 19 places on that approach, from +3 to -64 kJ/mol over those molecules in their lowest spins, show none over 4 kJ/mol, though one between two of them wouldn't show, and that functional and basis tend to bind more than ωB97M-V does."}, {"saddle_between": "an intermediate with both the old and the new bonds and the product, by descents on the potential, whose saddle is like this one", "imaginary_mode_cm-1": "617i", "enthalpy_over_the_free_reactants_at_298_K_kJ_mol": {"ωB97M-V": -18.2, "PW6B95-D3(BJ)": -11.3, "PBE0-D3(BJ)": -27.1, "r²SCAN-D4": -43.8, "range": "32.5 kJ/mol, 129% of their mean size", "signs": "agree"}, "of_which_zero_point_kJ_mol": -0.7, "entropy_at_298_K_J_mol_K": -138.9, "parting": ["C–H 1.65 Å, order 0.24"], "forming": ["Rh–C 2.08 Å, order 0.86", "Rh–H 1.52 Å, order 0.77"], "charge_on_the_first_reactants_atoms_e": 0.05, "structure_Å": "Rh 0.00 0.00 0.00; C -2.36 2.47 -2.70; H -1.52 2.96 -3.21; H -3.16 2.26 -3.43; H -2.74 3.19 -1.95; C -1.86 1.24 -1.99; O -0.95 1.45 -1.13; C -2.42 -0.01 -2.33; H -3.19 -0.03 -3.09; C -2.06 -1.24 -1.74; C -2.77 -2.50 -2.19; H -2.02 -3.22 -2.56; H -3.51 -2.31 -2.98; H -3.27 -2.96 -1.32; O -1.19 -1.42 -0.84; C 1.12 1.24 0.78; O 1.82 1.99 1.28; C 0.35 -1.38 1.52; H 1.14 -1.00 0.12; H 0.14 -2.41 1.19; H 1.29 -1.36 2.08; H -0.47 -1.05 2.18"}], "lowest_complexes_found": [{"what": "an intermediate with both the old and the new bonds", "enthalpy_over_the_free_reactants_at_298_K_kJ_mol": {"ωB97M-V": -56.2, "PW6B95-D3(BJ)": -52.8, "PBE0-D3(BJ)": -58.9, "r²SCAN-D4": -64.3, "range": "11.5 kJ/mol, 20% of their mean size", "signs": "agree"}, "entropy_at_298_K_J_mol_K": -128.1, "parting": ["C–H 1.14 Å, order 0.82"], "forming": ["Rh–C 2.40 Å, order 0.28", "Rh–H 1.88 Å, order 0.21"], "charge_on_the_first_reactants_atoms_e": -0.07}]}], "rates": {"°C": [100, 200, 300, 400], "log10_rate_constant_cm3_per_molecule_and_s": {"ωB97M-V": [-11.2, -11.5, -11.7, -11.9], "PW6B95-D3(BJ)": [-12.1, -12.3, -12.4, -12.4], "PBE0-D3(BJ)": [-10.0, -10.6, -11.0, -11.2], "r²SCAN-D4": [-9.3, -9.3, -9.6, -9.9], "range": [2.8, 3.0, 2.8, 2.5]}, "ωB97M-V_log10_chance_per_collision": [-1.9, -2.3, -2.6, -2.7], "ωB97M-V_limited_at_300_°C_by": "a saddle", "ωB97M-V_tunnelling_factor_at_the_highest_saddle": [1.0, 1.0, 1.0, 1.0]}, "doubts": ["A single product has to lose its energy in collisions, so at a reactor's low pressure the rate can be far lower, or the product may fall apart in another way.", "Some of these results are doubtful; see the notes after them."], "notes_on_the_results": {"doubts": ["In ωB97X-D3(BJ) RhH(acac)(CH3)(CO) has a singlet form at least 40 kJ/mol lower, in which a new C–H bond has formed, so it may not last.", "Its highest saddle lies below the free reactants in electronic energy, where transition-state theory overstates the rate."]}, "run_times": ["search over shapes, conformers and spins, with the learned potential OrbMol-v2, 3 runs (5 to 22 atoms): 9 to 95 s each on 4 vCPUs (Intel Xeon).", "ωB97X-D3(BJ) relaxations and vibrations, and single points in four functionals, in PySCF, 2 runs (17 to 22 atoms): 3,216 to 3,898 s each on 8 vCPUs (AMD EPYC).", "ωB97X-D3(BJ) relaxations and vibrations, and single points in four functionals, in PySCF (5 atoms): 15 s on 4 vCPUs (AMD EPYC).", "search for a reaction's path, with the learned potential OrbMol-v2, 2 runs (22 atoms): 374 to 749 s each on 16 vCPUs (AMD EPYC, Intel Xeon).", "ωB97X-D3(BJ) single points along a path, in PySCF (22 atoms): 831 s on 8 vCPUs (AMD EPYC).", "ωB97X-D3(BJ) saddle search and vibrations, and single points in four functionals, in PySCF (22 atoms): 2,155 s on 8 vCPUs (AMD EPYC).", "ωB97X-D3(BJ) relaxation of a complex, its vibrations, and single points in four functionals, in PySCF, 2 runs (22 atoms): 2,804 to 5,384 s each on 8 vCPUs (AMD EPYC)."]}